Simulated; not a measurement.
{"material": "P4/mmm CoPt(101) on Fm-3m Mg₂Sn(111)", "family": "metals on semiconductors and insulators", "design": {"substrate": "Mg2Sn", "film": "CoPt", "fit": 1}, "method": "One abrupt interface between two stoichiometric slabs in vacuum, at 0 K, with the film strained to the substrate. Indices are on the axes of each space group's standard setting. Each crystal was relaxed beforehand in r²SCAN+rVV10 in VASP. The learned potential PET-MAD ranked its faces and endings, and with D3 chose the arrangement, and but for magnetic metals and some other magnets set the film's thinning and inner displacements and each slab's far face, which DFT holds as they are. r²SCAN+rVV10 in our DFT code (PAW, 480 eV, dipole correction) relaxed up to 6 Å on each side of the interface, and the same atoms of each slab alone, for up to three pairs of endings. The values are those of the pair with the highest work of separation less the cost of its two cuts, which is the potential's less what the bare slabs gain in DFT. Band edges are those of the unstrained bulk crystals in HSE06, plus any spin–orbit shift from r²SCAN in VASP, lined up by the atoms' potentials in each slab's middle, and followed to the interface along any field there.", "check_against_measurements": {"summary": "The barriers were compared with published measurements on 249 pairs, whatever face was measured and with a pair's two barriers related by its measured gap, and were 0.45 eV off for electrons and 0.53 for holes (root mean square), with the largest misses on wide gaps. Their differences between two substrates under one metal beat predicting none, though for electrons only narrowly without the gaps of over 5 eV, but those between two metals on one substrate didn't: they were 0.44 eV off against 0.38, though 70% of those measured at 0.2 eV or more had the right sign. The works were compared with those of 62 pairs, mostly from liquid drops on ceramics or glass and then raised by 28% (the median by which the solid metals' calculated surface energies exceed their liquids' measured surface tensions), and were 0.76 J/m² too high on average, most of all on nitrides, SiC and diamond, and their differences were worse than predicting none (1.04 against 0.54 J/m²). The dipole is unchecked. Where two metals' barriers were calculated to differ by 0.65 eV or more, the measured difference was typically a third of that, so a ranking of metals is the calculation's, and may not hold in real contacts. The 25 electron barriers that were calculated at 0.6 eV or less, with 1.5 eV or more for holes, were 0.5 eV too low on average. About a fifth of the library was added after this comparison: most of its magnets, ordered alloys and semimetals, every crystal of over 24 atoms, and those with Pr, Nd or a noble gas. Eleven electron barriers with those metals, seven of them Cr's, were then 0.77 eV off, or 0.43 without Cr on BN, which was 2.2 eV too low. Three more were stopped unfinished.", "properties": {"electron barrier": {"bar": "missed, with an error in a change of substrate of 0.63 eV, against a bar of 0.40 and 1.31 for predicting no change", "least_change_taken_as_resolved": "0.65 eV"}, "hole barrier": {"bar": "missed, with an error in a change of substrate of 0.80 eV, against a bar of 0.40 and 1.71 for predicting no change", "least_change_taken_as_resolved": "0.8 eV"}}, "failed": {"a barrier's change between two metals on one substrate": "an error of 0.44 eV, against a bar of 0.40 and 0.38 for predicting no change", "work of separation": "an error in a change of 1.04 J/m², against a bar of 0.45 and 0.54 for predicting no change"}}, "known_limit": "Against measurements of liquid metals on crystals with a gap, this method's works of separation did worse than predicting no change. They are those of ideal, clean faces, and can be many times the measured ones, above all on diamond, SiC and nitrides. Our DFT code often warns that a k-mesh, which is shifted off Γ, lacks the crystal's symmetry. For 107 bulk crystals with that warning, the HSE06 gaps were within 0.1 eV of VASP's. Its effect on the slabs is untested.", "warnings": ["Nothing tests how far the two crystals would react in time, or whether this interface could be grown. Other faces, endings or oxygen contents can give very different values."], "caution": "Some of these results are doubtful; see the notes after them.", "substrate": {"formula": "Mg2Sn", "space_group": "Fm-3m", "lattice_lengths_A": [6.737, 6.737, 6.737], "face": "(111)", "cells_in_the_ending": 1, "outer_planes_before_relaxing": "Mg, Sn at 1.0 Å, Mg at 1.9 Å", "on_the_relaxed_bare_face": "each element's outermost atom lies at a depth of 0.0 Å for Mg and 0.6 Å for Sn", "hse06_gap_eV": 0.04, "r2scan_rvv10_gap_without_spin_orbit_coupling_eV": 0.2, "spin_orbit_coupling_included": true, "bare_ionisation_energy_eV": 3.21, "bare_electron_affinity_eV": 3.17}, "film": {"formula": "CoPt", "space_group": "P4/mmm", "lattice_lengths_A": [2.672, 2.672, 3.711], "face": "(101)", "cells_in_the_ending": 1, "outer_planes_before_relaxing": "CoPt, CoPt at 2.2 Å", "on_the_relaxed_bare_face": "each element's outermost atom lies at a depth of 0.0 Å for Pt and 0.1 Å for Co", "note": "The lattice lengths are the unstrained crystal's, and the bare levels the strained film's.", "bare_work_function_eV": 4.98}, "fit": "3 cells of CoPt(101) on 2 of Mg₂Sn(111), with [10-1] along [10-1], in 39.3 Å² and 72 atoms; the film is strained by +4.2% and +2.9% in the plane and −3.9% along its normal", "values": {"electron_barrier_eV": 0.04, "hole_barrier_eV": -0.0, "work_of_separation_J_per_m2": 2.14, "shortest_distance_across_A": 2.57, "interface_dipole_eV": 1.76}, "standard_errors": {}, "definitions": {"electron_barrier_eV": "The substrate's conduction edge less the Fermi level.", "hole_barrier_eV": "The Fermi level less the substrate's valence edge.", "work_of_separation_J_per_m2": "The energy to part the interface into two relaxed slabs, with the film still strained.", "shortest_distance_across_A": "The shortest distance between an atom of the substrate and one of the film.", "interface_dipole_eV": "How far joining raises the film's levels against the substrate's, from where a common vacuum level puts them."}, "search": ["the learned potential PET-MAD, with D3's dispersion, relaxed 32 placings, and has a work of separation of 2.66 J/m² for this one", "Mg₂Sn ends, before relaxing and in one cell of its face, in Mg, Sn at 1.0 Å, Mg at 1.9 Å", "CoPt ends, before relaxing and in one cell of its face, in CoPt, CoPt at 2.2 Å", "CoPt's (101) is (111) on the fcc-like axes that are often used for it", "the potential has no spin, and was given Ni in place of Co", "in the search, ferromagnetic CoPt kept its bulk's structure throughout"], "other_endings": [], "bonding": "shortest distance across 2.57 Å (Pt–Mg, the film's atom first); contacts within 1.17 times their covalent radii and 0.7 Å of both atoms' shortest: Pt–Mg 10.2 per nm² at 2.57–3.23 Å, Co–Mg 7.6 per nm² at 2.62–2.69 Å, Pt–Sn 7.6 per nm² at 2.80–2.83 Å, Co–Sn 7.6 per nm² at 2.89–3.01 Å", "structure": {"cell_A": [[4.764, 0.0, 0.0], [0.0, 8.252, 0.0], [0.0, 0.0, 46.08]], "symbols": "Mg Sn Mg Mg Sn Mg Mg Sn Mg Mg Sn Mg Mg Sn Mg Mg Sn Mg Mg Sn Mg Mg Sn Mg Mg Sn Mg Mg Sn Mg Mg Sn Mg Mg Sn Mg Co Pt Co Pt Co Pt Co Pt Co Pt Co Pt Co Pt Co Pt Co Pt Co Pt Co Pt Co Pt Co Pt Co Pt Co Pt Co Pt Co Pt Co Pt", "substrate_atoms": 36, "positions_from_the_learned_potential_A": [[0.0, 8.25, 6.59], [2.38, 1.37, 7.24], [0.0, 2.75, 8.33], [2.39, 1.37, 10.21], [0.0, 2.75, 11.22], [0.0, 0.0, 12.19], [0.0, 2.75, 14.14], [0.0, 0.0, 15.11], [2.38, 1.38, 16.08], [0.0, 0.0, 18.03], [2.38, 1.38, 19.0], [0.0, 2.75, 19.97], [2.38, 1.38, 21.92], [0.0, 2.75, 22.89], [0.0, 8.25, 23.87], [0.03, 2.75, 25.76], [4.75, 8.25, 26.85], [2.4, 1.38, 27.06], [2.38, 4.13, 6.59], [4.76, 5.5, 7.24], [2.38, 6.87, 8.33], [0.0, 5.5, 10.21], [2.38, 6.88, 11.22], [2.38, 4.13, 12.19], [2.38, 6.88, 14.14], [2.38, 4.13, 15.11], [4.76, 5.5, 16.08], [2.38, 4.13, 18.03], [0.0, 5.5, 19.0], [2.38, 6.88, 19.97], [0.0, 5.5, 21.92], [2.38, 6.88, 22.89], [2.38, 4.13, 23.85], [2.37, 6.88, 25.77], [2.42, 4.12, 26.8], [4.76, 5.5, 27.1], [0.62, 4.12, 39.49], [3.0, 5.5, 39.49], [2.24, 4.12, 37.41], [4.63, 5.5, 37.41], [3.87, 4.12, 35.32], [1.49, 5.5, 35.32], [0.73, 4.12, 33.24], [3.12, 5.5, 33.24], [2.36, 4.12, 31.16], [4.74, 5.5, 31.16], [3.99, 4.12, 29.07], [1.6, 5.5, 29.07], [0.62, 6.87, 39.49], [3.0, 8.25, 39.49], [2.24, 6.87, 37.41], [4.63, 8.25, 37.41], [3.87, 6.87, 35.32], [1.49, 8.25, 35.32], [0.73, 6.87, 33.24], [3.12, 8.25, 33.24], [2.36, 6.87, 31.16], [4.74, 8.25, 31.16], [3.99, 6.87, 29.07], [1.6, 8.25, 29.07], [0.62, 1.37, 39.49], [3.0, 2.75, 39.49], [2.24, 1.37, 37.41], [4.63, 2.75, 37.41], [3.87, 1.37, 35.32], [1.49, 2.75, 35.32], [0.73, 1.37, 33.24], [3.12, 2.75, 33.24], [2.36, 1.37, 31.16], [4.74, 2.75, 31.16], [3.99, 1.37, 29.07], [1.6, 2.75, 29.07]], "relaxed_positions_A": [[0.0, 8.25, 6.59], [2.38, 1.37, 7.24], [0.0, 2.75, 8.33], [2.39, 1.37, 10.21], [0.0, 2.75, 11.22], [0.0, 0.0, 12.19], [0.0, 2.75, 14.14], [0.0, 0.0, 15.11], [2.38, 1.38, 16.08], [0.0, 0.0, 18.03], [2.38, 1.38, 19.0], [0.0, 2.75, 19.97], [2.38, 1.38, 21.92], [0.0, 2.75, 22.89], [0.01, 8.25, 23.82], [0.01, 2.77, 25.78], [4.76, 8.22, 26.72], [2.42, 1.35, 27.09], [2.38, 4.13, 6.59], [4.76, 5.5, 7.24], [2.38, 6.87, 8.33], [0.0, 5.5, 10.21], [2.38, 6.88, 11.22], [2.38, 4.13, 12.19], [2.38, 6.88, 14.14], [2.38, 4.13, 15.11], [4.76, 5.5, 16.08], [2.38, 4.13, 18.03], [0.0, 5.5, 19.0], [2.38, 6.88, 19.97], [0.0, 5.5, 21.92], [2.38, 6.88, 22.89], [2.38, 4.12, 23.81], [2.36, 6.83, 25.81], [2.38, 4.11, 26.72], [4.7, 5.49, 27.45], [0.63, 4.12, 39.64], [3.01, 5.5, 39.64], [2.26, 4.12, 37.56], [4.64, 5.5, 37.56], [3.88, 4.12, 35.47], [1.5, 5.5, 35.47], [0.73, 4.18, 33.36], [3.17, 5.5, 33.34], [2.35, 4.16, 31.25], [4.75, 5.5, 31.11], [3.86, 3.81, 29.28], [1.93, 5.52, 29.09], [0.63, 6.87, 39.64], [3.01, 8.25, 39.64], [2.26, 6.87, 37.56], [4.64, 8.25, 37.56], [3.88, 6.87, 35.47], [1.5, 8.25, 35.47], [0.72, 6.83, 33.36], [3.08, 8.25, 33.35], [2.35, 6.88, 31.23], [4.83, 8.26, 31.35], [3.86, 7.18, 29.27], [1.52, 8.23, 29.08], [0.63, 1.37, 39.64], [3.01, 2.75, 39.64], [2.26, 1.37, 37.56], [4.64, 2.75, 37.56], [3.88, 1.37, 35.47], [1.5, 2.75, 35.47], [0.69, 1.38, 33.44], [3.09, 2.75, 33.33], [2.41, 1.35, 31.17], [4.87, 2.74, 31.33], [4.0, 1.38, 29.27], [1.51, 2.79, 29.06]], "largest_force_eV_per_A": 0.059}, "notes_on_the_results": {"warnings": ["r²SCAN all but closes Mg₂Sn's gap, so its edges are less sure.", "A negative barrier's size isn't reliable, since the edges were corrected after the charge had settled, and the k-mesh misses the band's extremum. It means that there is little or no barrier, and that the other is about the gap."]}, "run_times": ["structure search with the learned potential PET-MAD and D3 (72 atoms): 107 s on 16 vCPUs (AMD EPYC).", "r²SCAN+rVV10 potentials and edges of a bulk crystal in our DFT code (3 atoms): 4 s on 16 vCPUs (AMD EPYC).", "HSE06 band edges of a bulk crystal in our DFT code (3 atoms): 6 s on 16 vCPUs (AMD EPYC).", "r²SCAN+rVV10 relaxation of a slab in our DFT code, 3 runs (36 to 72 atoms): 43 to 1,192 s each on 16 vCPUs (AMD EPYC, Intel Xeon).", "r²SCAN+rVV10 single point of a slab in our DFT code, 3 runs (36 to 72 atoms): 53 to 659 s each on 16 vCPUs (AMD EPYC)."]}